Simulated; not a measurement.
{"series": "Selective deposition: Hf(OtBu)₄ [tetrakis(tert-butoxo)hafnium] on a layer of each inhibitor on bare Cu(111)", "what_changes": "the inhibitor", "about": "These values are gathered from the members' own records, and the series may have further members that aren't given here. A pair of members is compared in the methods that have both. The methods disagree on it if two put it in opposite orders, each by more than any stated margin, and it's otherwise too close to tell if one is within that margin. Signs are counted likewise. A percentage is null where the mean size is within the margin. Agreement between methods doesn't show that they're right.", "quantities": [{"quantity": "the whole precursor's adsorption energy on the full layer, in eV", "methods_and_checks": ["Plane-wave PAW DFT on slabs in the DFT code. Learned potentials proposed the structures, r²SCAN+rVV10 converged them, and any other method is a single point on those. Energies have no zero-point terms. Each member has the fastest of its searched reactions, by transition-state theory at 250 °C and 10 Pa, so the sort can change along the series. A product can fall back until its by-product leaves, or until a further step uses it up, which is assumed to take a second. An H atom that splits off an arriving molecule on a metal is assumed not to return. The layer is one packing in a small periodic cell, on an ideal slab, and a missing molecule repeats in every cell. A real layer has a range of gaps, and boundaries and dirt, and can spread aside to make room. A co-reactant can also change it, as by hydrolysing a silane's remaining ligands. So these numbers don't say whether a real film grows. No barrier in a layer has been checked against a measurement. Forty cases on layers were searched again, from another seed and with twice the effort. In r²SCAN+rVV10, 76 bound states moved by 0.06 eV on average (5% of the binding), and three were lower by 0.2 to 0.9 eV. 126 reactions' tops moved by 0.15 eV (13% of their mean distance from the gas's level): 12 were lower by 0.2 to 1.3 eV, and 14 higher by 0.2 to 1.0. So the fastest rate at 250 °C moved over a hundredfold on 17 of 75 faces. Both searches share their potentials and their rules for sites, and can miss the same path. These are calculated steps on ideal slabs, and no forecast of whether or where a film grows, even where the methods agree. A rule that we built on such steps called 22 of 50 published cases of selective deposition rightly (44%), where always saying “no selectivity” gets 25."], "members": [{"member": "AcOH [acetic acid]", "r²SCAN+rVV10": -0.68, "rev-vdW-DF2": -0.58, "optB88-vdW": -0.93}, {"member": "EtOH [ethanol]", "r²SCAN+rVV10": -0.93, "rev-vdW-DF2": -0.73, "optB88-vdW": -1.24}, {"member": "Hacac [acetylacetone (enol)]", "r²SCAN+rVV10": -0.76, "rev-vdW-DF2": -0.52, "optB88-vdW": -1.08}, {"member": "hexyne [3-hexyne]", "r²SCAN+rVV10": -1.05, "rev-vdW-DF2": -0.9, "optB88-vdW": -1.38}, {"member": "pyridine", "r²SCAN+rVV10": -0.88, "rev-vdW-DF2": -0.73, "optB88-vdW": -1.17}]}, {"quantity": "the energy of the fastest reaction's top on the full layer, from the reactants, in eV"}, {"quantity": "the whole precursor's adsorption energy on the layer with one molecule missing, in eV", "methods_and_checks": ["Plane-wave PAW DFT on slabs in the DFT code. Learned potentials proposed the structures, r²SCAN+rVV10 converged them, and any other method is a single point on those. Energies have no zero-point terms. Each member has the fastest of its searched reactions, by transition-state theory at 250 °C and 10 Pa, so the sort can change along the series. A product can fall back until its by-product leaves, or until a further step uses it up, which is assumed to take a second. An H atom that splits off an arriving molecule on a metal is assumed not to return. The layer is one packing in a small periodic cell, on an ideal slab, and a missing molecule repeats in every cell. A real layer has a range of gaps, and boundaries and dirt, and can spread aside to make room. A co-reactant can also change it, as by hydrolysing a silane's remaining ligands. So these numbers don't say whether a real film grows. No barrier in a layer has been checked against a measurement. Forty cases on layers were searched again, from another seed and with twice the effort. In r²SCAN+rVV10, 76 bound states moved by 0.06 eV on average (5% of the binding), and three were lower by 0.2 to 0.9 eV. 126 reactions' tops moved by 0.15 eV (13% of their mean distance from the gas's level): 12 were lower by 0.2 to 1.3 eV, and 14 higher by 0.2 to 1.0. So the fastest rate at 250 °C moved over a hundredfold on 17 of 75 faces. Both searches share their potentials and their rules for sites, and can miss the same path. These are calculated steps on ideal slabs, and no forecast of whether or where a film grows, even where the methods agree. A rule that we built on such steps called 22 of 50 published cases of selective deposition rightly (44%), where always saying “no selectivity” gets 25."], "members": [{"member": "AcOH [acetic acid]", "r²SCAN+rVV10": -0.83, "rev-vdW-DF2": -0.63, "optB88-vdW": -1.09}, {"member": "EtOH [ethanol]", "r²SCAN+rVV10": -0.97, "rev-vdW-DF2": -0.77, "optB88-vdW": -1.24}, {"member": "Hacac [acetylacetone (enol)]", "r²SCAN+rVV10": -1.06, "rev-vdW-DF2": -0.89, "optB88-vdW": -1.35}, {"member": "hexyne [3-hexyne]", "r²SCAN+rVV10": -1.05, "rev-vdW-DF2": -0.87, "optB88-vdW": -1.37}, {"member": "pyridine", "r²SCAN+rVV10": -0.97, "rev-vdW-DF2": -0.79, "optB88-vdW": -1.26}]}, {"quantity": "the energy of the fastest reaction's top on the layer with one molecule missing, from the reactants, in eV"}]}